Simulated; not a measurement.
{"formula": "SrSe3", "space_group": "Aea2", "property": "effective masses", "method": {"name": "r²SCAN+rVV10 without spin–orbit coupling or phonons, as the bare bands' conductivity masses, averaged over each edge's carriers at 300 K", "program": "The DFT code and BoltzTraP2 26.3.1"}, "notes": ["A carrier's mass is the harmonic mean over directions.", "The distance to the next band is the least at one k-point, among the states within 0.1 eV of the edge.", "Coordinates of k are in the reciprocal axes of the conventional cell."], "caution": "Some of these results are doubtful; see the notes after them.", "structure": {"cell": {"a": 7.121, "b": 8.467, "c": 7.515}, "sites": [["Sr", "4a", 0, 0, 0], ["Se", "4a", 0, 0, 0.4626], ["Se", "8b", 0.1526, 0.1772, 0.6593]], "relaxed_in": "r²SCAN+rVV10", "starting_structure": "a guess, made by putting other elements into another crystal's structure, and relaxing or resizing it with learned potentials"}, "values": {"electron_mass_mₑ": 0.51, "electron_masses_by_direction_mₑ": {"along c": 0.43, "along b": 0.55, "along a": 0.58}, "electron_density_of_states_mass_mₑ": 0.47, "effective_density_of_conduction_states_at_300_K_per_cm3": 8e+18, "conduction_bottom_at": "zone-boundary point k = (0, 1, 0)", "distance_to_the_next_conduction_band_eV": 0.13, "hole_mass_mₑ": 0.61, "hole_masses_by_direction_mₑ": {"along a": 0.42, "along b": 0.7, "along c": 0.93}, "hole_density_of_states_mass_mₑ": 0.62, "effective_density_of_valence_states_at_300_K_per_cm3": 1.2e+19, "valence_top_at": "zone-boundary point k = (0, 1, 0)", "distance_to_the_next_valence_band_eV": 0.91}, "ground_state": {"method": "r²SCAN+rVV10", "program": "dft", "energy_above_hull_meV_per_atom": 53, "magnetic_order": "none"}, "notes_on_the_results": {"notes": ["The gap of these bands, 0.51 eV, is well under HSE06's with spin–orbit coupling, 1.08, so their edges may be other states than the real ones, or have other shapes.", "The remaining notes are on the crystal's structure and ground state.", "Another structure of this formula, one built by analogy with a form of BaSe₃, in space group P-42_1m, lies 21 meV per atom below the crystal.", "At its size, the gap in r²SCAN+rVV10 is typically 20 to 40% too narrow, by our tests, and can be under half the real one."], "on_the_method": {"known_error": "These bands' gap is far from HSE06's, which our tests don't cover, and a light band's mass can then be off by a factor of two or more."}}, "run_times": {"this_property": ["r²SCAN+rVV10 single point with band energies, 2 runs (8 atoms, 96 k-points): 26 s (bands at 27 k-points) and 27 s (bands at 50 k-points) on 4 vCPUs (Intel Xeon).", "r²SCAN+rVV10 single point with band energies, 4 runs (8 atoms, 96 k-points): from 9 s (bands at 140 k-points) to 20 s (bands at 320 k-points) on 16 vCPUs, summing to 54 s.", "BoltzTraP2, band interpolation and Boltzmann transport (8 atoms, 3 bands, 320 irreducible k-points): 9 s on 4 vCPUs (Intel Xeon).", "Together these used 19 vCPU-minutes."]}}